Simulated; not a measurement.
{"formula": "Ba4YPd3O12", "space_group": "R-3m", "property": "Bader charges", "method": {"name": "r²SCAN, with Bader's analysis of the density", "program": "our DFT code", "known_error": "In our tests on over 100 crystals, our DFT code's and VASP's mean charges of an element differed by 0.01 e in the median, and by about 0.3 e at most, in perchlorates, where our DFT code's match a calculation with all the electrons."}, "notes": ["Sites are numbered by element in the order of the structure's list, and are given only where an element's atoms differ by 0.05 e or more.", "A Bader charge is not an oxidation state: in a salt it's usually smaller, and in an alloy it also counts how the atoms share the space.", "Our own script averages the atoms' charges, and gives any maximum of the density on a bond between two like atoms of a non-metal or metalloid to those atoms.", "Electrons between the atoms, as in an electride, count as an atom's unless the density has a maximum there.", "The remaining notes are on the crystal's structure and ground state.", "Without a U, r²SCAN can turn an insulating oxide or halide with moments into a metal.", "r²SCAN can give a metal moments that are too large, or that the real one lacks, and can choose the wrong order."], "caution": "The crystal's structure or ground state is in some doubt; see the notes after the results.", "structure": {"cell": {"a": 5.845, "c": 29.934}, "sites": [["Ba", "6c", 0, 0, 0.1258], ["Ba", "6c", 0, 0, 0.2873], ["Y", "3a", 0, 0, 0], ["Pd", "3b", 0, 0, 0.5], ["Pd", "6c", 0, 0, 0.412], ["O", "18h", 0.1516, 0.8484, 0.4568], ["O", "18h", 0.1592, 0.8408, 0.624]], "relaxed_in": "r²SCAN", "starting_structure": "a guess, made by putting other elements into another crystal's structure, and relaxing or resizing it with learned potentials"}, "values": {"mean_charges_e": {"Ba": 1.62, "Y": 2.18, "Pd": 1.49, "O": -1.09}, "charges_of_unlike_sites_e": {"Pd1": 1.41, "Pd2": 1.52, "O1": -1.02, "O2": -1.17}, "mean_basin_volumes_Å3": {"Ba": 23.4, "Y": 11.4, "Pd": 10.4, "O": 13.2}}, "ground_state": {"method": "r²SCAN", "program": "our DFT code", "energy_above_hull_meV_per_atom": 6, "magnetic_order": "ferromagnetic"}, "notes_on_the_results": {"notes": ["The remaining notes are on the crystal's structure and ground state.", "The ground state's Fermi level lies about 0.1 eV below a gap of about 2.0 eV, with 1 hole between them for every 20 atoms. A functional without exact exchange, or a high symmetry, can spread out a carrier that the real crystal traps."]}, "run_times": {"this_property": ["Our DFT code, r²SCAN single point with Bader charges (20 atoms, 338 k-points, spin-polarised): 31 s on 16 vCPUs (AMD EPYC)."]}}